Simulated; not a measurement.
{"formula": "Tl3TiOF5", "space_group": "P1", "property": "Bader charges", "method": {"name": "r²SCAN, with Bader's analysis of the density", "program": "our DFT code", "known_error": "In our tests on over 100 crystals, our DFT code's and VASP's mean charges of an element differed by 0.01 e in the median, and by about 0.3 e at most, in perchlorates, where our DFT code's match a calculation with all the electrons."}, "notes": ["A Bader charge is not an oxidation state: in a salt it's usually smaller, and in an alloy it also counts how the atoms share the space.", "Our own script averages the atoms' charges, and gives any maximum of the density on a bond between two like atoms of a non-metal or metalloid to those atoms.", "The values leave out spin–orbit coupling.", "The remaining notes are on the crystal's structure and ground state.", "In a wide-gap oxide of Ti, V, Nb, Ta, Mo or W, the gap in r²SCAN is typically 0 to 15% below the measured edge of absorption, by our tests."], "structure": {"cell": {"a": 6.014, "b": 6.119, "c": 6.61, "alpha": 64.4, "beta": 63.58, "gamma": 60.93}, "sites": [["Tl", "1a", 0, 0, 0], ["Tl", "1a", 0.2285, 0.2534, 0.2861], ["Tl", "1a", 0.477, 0.52, 0.5585], ["Ti", "1a", 0.7595, 0.7709, 0.7658], ["O", "1a", 1.0018, 0.9044, 0.6442], ["F", "1a", 0.4627, 0.606, 0.916], ["F", "1a", 0.4771, 0.046, 0.9048], ["F", "1a", 0.6192, 0.9245, 0.505], ["F", "1a", 0.8355, 0.5791, 0.0596], ["F", "1a", 0.9813, 0.4615, 0.6578]], "relaxed_in": "r²SCAN", "starting_structure": "a guess, made by putting other elements into another crystal's structure, and relaxing or resizing it with learned potentials"}, "values": {"mean_charges_e": {"Tl": 0.86, "Ti": 2.41, "O": -1.09, "F": -0.78}, "mean_basin_volumes_Å3": {"Tl": 29.1, "Ti": 6.8, "O": 15.6, "F": 14.7}}, "ground_state": {"method": "r²SCAN", "program": "our DFT code", "energy_above_hull_meV_per_atom": 0, "magnetic_order": "none"}, "run_times": {"this_property": ["Our DFT code, r²SCAN single point with Bader charges (10 atoms, 6×6×6 k-mesh): 10 s on 16 vCPUs (AMD EPYC)."]}}